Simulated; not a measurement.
{"series": "Diffusion of H as an interstitial along grain boundaries of MoSi2 (C11b)", "what_changes": "the boundary", "about": "These values are gathered from the members' own records, and the series may have further members that aren't given here. A pair of members is compared in the methods that have both. The methods disagree on it if two put it in opposite orders, each by more than any stated margin, and it's otherwise too close to tell if one is within that margin. Signs are counted likewise. A percentage is null where the mean size is within the margin. Agreement between methods doesn't show that they're right.", "quantities": [{"quantity": "migration barrier in the easiest direction, in eV", "methods_and_checks": ["r²SCAN forms and saddles in the DFT code, from a learned potential's search, with the other methods as single points on those structures, scaled to their own lattices. They're at 0 K, with one defect in a small periodic cell. Each migration barrier counts from the lowest state in its own cell, so a boundary that binds the mover can have a higher one than the crystal and still carry more. A migration barrier leaves out the cost of forming the defect. Antisites weren't sought beside a guest, while one of the host's own defects stands for any small group that was found with that atom less or more. Too few measurements could be compared to pass or fail our migration barriers in conducting compounds. The mean error of r²SCAN was 1.56 eV for 3 loosely measured activation energies of guests in films of TiN (205% of their size, with all of ours too high). Such measurements disagree widely, and a film may have open gaps between its grains."], "members": [{"member": "(103)[010] symmetric tilt boundary", "r²SCAN": 0.33, "PBEsol": 0.32, "RPBE": 0.29}, {"member": "(211) twin boundary", "r²SCAN": 0.43, "PBEsol": 0.48, "RPBE": 0.42}, {"member": "(112)[1-10] symmetric tilt boundary", "r²SCAN": 0.68, "PBEsol": 0.81, "RPBE": 0.69}, {"member": "(114)[1-10] symmetric tilt boundary", "r²SCAN": 0.75, "PBEsol": 0.85, "RPBE": 0.76}], "agreement": {"margin": 0.05, "all methods": {"on_each_member's_sign": {"agree": 4, "disagree": 0}, "on_each_pair's_order": {"agree": 5, "disagree": 0, "too_close_to_tell": 1}}, "PBEsol against r²SCAN": {"on_each_member's_sign": {"agree": 4, "disagree": 0}, "on_each_pair's_order": {"agree": 5, "disagree": 0, "too_close_to_tell": 1}, "mean_difference": 0.0675, "mean_absolute_difference_as_percent_of_the_mean_size": 13.2, "mean_absolute_difference_in_changes_between_members_as_percent_of_their_mean_size": 31.1}, "RPBE against r²SCAN": {"on_each_member's_sign": {"agree": 4, "disagree": 0}, "on_each_pair's_order": {"agree": 6, "disagree": 0}, "mean_difference": -0.0075, "mean_absolute_difference_as_percent_of_the_mean_size": 3.2, "mean_absolute_difference_in_changes_between_members_as_percent_of_their_mean_size": 11.3}}}, {"quantity": "segregation energy of the lowest state, in eV (negative where it's bound)", "methods_and_checks": ["r²SCAN forms and saddles in the DFT code, from a learned potential's search, with the other methods as single points on those structures, scaled to their own lattices. They're at 0 K, with one defect in a small periodic cell. Each migration barrier counts from the lowest state in its own cell, so a boundary that binds the mover can have a higher one than the crystal and still carry more. A migration barrier leaves out the cost of forming the defect. Antisites weren't sought beside a guest, while one of the host's own defects stands for any small group that was found with that atom less or more. Too few measurements could be compared to pass or fail our migration barriers in conducting compounds. The mean error of r²SCAN was 1.56 eV for 3 loosely measured activation energies of guests in films of TiN (205% of their size, with all of ours too high). Such measurements disagree widely, and a film may have open gaps between its grains. The perfect crystal's energy, from which a segregation energy counts, is corrected to a cell of 432 sites, by a method's own change there, or else by that of r²SCAN (or RPBE, for RPBE+D4). In MoSi2 and WSi2 a defect's energy can converge slowly with the cell's size. So a weak binding's sign may differ at a lower coverage. "], "members": [{"member": "(103)[010] symmetric tilt boundary", "r²SCAN": 0.05, "PBEsol": 0.04, "RPBE": 0.04}, {"member": "(211) twin boundary", "r²SCAN": -0.66, "PBEsol": -0.73, "RPBE": -0.68}, {"member": "(112)[1-10] symmetric tilt boundary", "r²SCAN": -0.9, "PBEsol": -0.92, "RPBE": -0.85}, {"member": "(114)[1-10] symmetric tilt boundary", "r²SCAN": -0.83, "PBEsol": -0.85, "RPBE": -0.8}], "agreement": {"margin": 0.05, "all methods": {"on_each_member's_sign": {"agree": 3, "disagree": 0, "too_close_to_tell": 1}, "on_each_pair's_order": {"agree": 5, "disagree": 0, "too_close_to_tell": 1}}, "PBEsol against r²SCAN": {"on_each_member's_sign": {"agree": 3, "disagree": 0, "too_close_to_tell": 1}, "on_each_pair's_order": {"agree": 6, "disagree": 0}, "mean_difference": -0.03, "mean_absolute_difference_as_percent_of_the_mean_size": 4.9, "mean_absolute_difference_in_changes_between_members_as_percent_of_their_mean_size": 6.0}, "RPBE against r²SCAN": {"on_each_member's_sign": {"agree": 3, "disagree": 0, "too_close_to_tell": 1}, "on_each_pair's_order": {"agree": 5, "disagree": 0, "too_close_to_tell": 1}, "mean_difference": 0.0125, "mean_absolute_difference_as_percent_of_the_mean_size": 4.5, "mean_absolute_difference_in_changes_between_members_as_percent_of_their_mean_size": 8.3}}}, {"quantity": "migration barrier in the easiest direction less the perfect crystal's, in eV", "methods_and_checks": ["r²SCAN forms and saddles in the DFT code, from a learned potential's search, with the other methods as single points on those structures, scaled to their own lattices. They're at 0 K, with one defect in a small periodic cell. Each migration barrier counts from the lowest state in its own cell, so a boundary that binds the mover can have a higher one than the crystal and still carry more. A migration barrier leaves out the cost of forming the defect. Antisites weren't sought beside a guest, while one of the host's own defects stands for any small group that was found with that atom less or more. Too few measurements could be compared to pass or fail our migration barriers in conducting compounds. The mean error of r²SCAN was 1.56 eV for 3 loosely measured activation energies of guests in films of TiN (205% of their size, with all of ours too high). Such measurements disagree widely, and a film may have open gaps between its grains."], "members": [{"member": "(103)[010] symmetric tilt boundary", "r²SCAN": -0.03, "PBEsol": -0.11, "RPBE": -0.07}, {"member": "(211) twin boundary", "r²SCAN": 0.07, "PBEsol": 0.06, "RPBE": 0.06}, {"member": "(112)[1-10] symmetric tilt boundary", "r²SCAN": 0.32, "PBEsol": 0.39, "RPBE": 0.32}, {"member": "(114)[1-10] symmetric tilt boundary", "r²SCAN": 0.39, "PBEsol": 0.43, "RPBE": 0.4}], "agreement": {"margin": 0.05, "all methods": {"on_each_member's_sign": {"agree": 3, "disagree": 0, "too_close_to_tell": 1}, "on_each_pair's_order": {"agree": 5, "disagree": 0, "too_close_to_tell": 1}}, "PBEsol against r²SCAN": {"on_each_member's_sign": {"agree": 3, "disagree": 0, "too_close_to_tell": 1}, "on_each_pair's_order": {"agree": 5, "disagree": 0, "too_close_to_tell": 1}, "mean_difference": 0.005, "mean_absolute_difference_as_percent_of_the_mean_size": 24.7, "mean_absolute_difference_in_changes_between_members_as_percent_of_their_mean_size": 33.1}, "RPBE against r²SCAN": {"on_each_member's_sign": {"agree": 3, "disagree": 0, "too_close_to_tell": 1}, "on_each_pair's_order": {"agree": 6, "disagree": 0}, "mean_difference": -0.01, "mean_absolute_difference_as_percent_of_the_mean_size": 7.4, "mean_absolute_difference_in_changes_between_members_as_percent_of_their_mean_size": 10.6}}}, {"quantity": "activation energy of that mover's dilute flux in the easiest direction less the perfect crystal's, in eV (with the segregation energy counted)", "methods_and_checks": ["r²SCAN forms and saddles in the DFT code, from a learned potential's search, with the other methods as single points on those structures, scaled to their own lattices. They're at 0 K, with one defect in a small periodic cell. Each migration barrier counts from the lowest state in its own cell, so a boundary that binds the mover can have a higher one than the crystal and still carry more. A migration barrier leaves out the cost of forming the defect. Antisites weren't sought beside a guest, while one of the host's own defects stands for any small group that was found with that atom less or more. Too few measurements could be compared to pass or fail our migration barriers in conducting compounds. The mean error of r²SCAN was 1.56 eV for 3 loosely measured activation energies of guests in films of TiN (205% of their size, with all of ours too high). Such measurements disagree widely, and a film may have open gaps between its grains. The perfect crystal's energy, from which a segregation energy counts, is corrected to a cell of 432 sites, by a method's own change there, or else by that of r²SCAN (or RPBE, for RPBE+D4). In MoSi2 and WSi2 a defect's energy can converge slowly with the cell's size. So a weak binding's sign may differ at a lower coverage. "], "members": [{"member": "(103)[010] symmetric tilt boundary", "r²SCAN": 0.02, "PBEsol": -0.06, "RPBE": -0.03}, {"member": "(211) twin boundary", "r²SCAN": -0.59, "PBEsol": -0.67, "RPBE": -0.63}, {"member": "(112)[1-10] symmetric tilt boundary", "r²SCAN": -0.58, "PBEsol": -0.53, "RPBE": -0.53}, {"member": "(114)[1-10] symmetric tilt boundary", "r²SCAN": -0.44, "PBEsol": -0.43, "RPBE": -0.41}], "agreement": {"margin": 0.05, "all methods": {"on_each_member's_sign": {"agree": 3, "disagree": 0, "too_close_to_tell": 1}, "on_each_pair's_order": {"agree": 5, "disagree": 0, "too_close_to_tell": 1}}, "PBEsol against r²SCAN": {"on_each_member's_sign": {"agree": 3, "disagree": 0, "too_close_to_tell": 1}, "on_each_pair's_order": {"agree": 5, "disagree": 0, "too_close_to_tell": 1}, "mean_difference": -0.025, "mean_absolute_difference_as_percent_of_the_mean_size": 13.5, "mean_absolute_difference_in_changes_between_members_as_percent_of_their_mean_size": 24.4}, "RPBE against r²SCAN": {"on_each_member's_sign": {"agree": 3, "disagree": 0, "too_close_to_tell": 1}, "on_each_pair's_order": {"agree": 5, "disagree": 0, "too_close_to_tell": 1}, "mean_difference": -0.0025, "mean_absolute_difference_as_percent_of_the_mean_size": 10.4, "mean_absolute_difference_in_changes_between_members_as_percent_of_their_mean_size": 18.8}}}]}